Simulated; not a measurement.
{"formula": "Rb2Pd3ThS6", "space_group": "Fmmm", "property": "orbital make-up of the electronic states", "method": {"name": "r²SCAN+rVV10, with Löwdin's projections of the states", "program": "our DFT code", "known_error": "In our tests on 61 crystals, our DFT code and VASP agreed within 0.05 eV on a centre and 1 point on a share nine times in ten, but another choice of orbitals often changes a share by 10 to 60% of itself, and typically moves a centre by 0.1 eV, or by 0.3 for an early metal's d and 0.7 for a metal's p."}, "notes": ["Our DFT code projects the states on free atoms' orbitals, made orthogonal by Löwdin's method, and our own script averages over energy, so counts and shares are approximate.", "A shell's centre is the mean energy of the middle 80% of its filled states, over all its element's atoms, and its marks are the means around their 10% and 90% points. Its count includes its share of the bonds, so a formally empty shell has one too.", "Energies are from the valence-band top, and states are counted down to −12 eV, or −17 for Rb 4p, Th 6d and S 3p. A shell may have gaps between its marks, so its centre is a mean and needn't be a level. Weight in a distant band can pull a mark far out, and the centre too.", "The shares of the highest filled and the lowest empty state are means over any states that are degenerate with them. Those within 0.3 eV can differ, since a flatter band nearby can outweigh that state.", "In reality the 5f states of Th are much changed by spin–orbit coupling and by correlation, which are left out, so their figures are only a rough guide.", "The rest of the states lies in shells that aren't named, such as most elements' outer s, or in no orbital, as between the atoms. Most metals' empty p shells aren't projected on, so their neighbours' counts and shares take in part of that weight.", "The d shell of Th is wide enough to take in part of the neighbours' states, so its weight in the filled states can be too high.", "The f shell of Th is empty in the free atom, so its count is mixed in from other states, and its weight in the filled states depends much on the projection.", "r²SCAN puts the empty f levels of Th too low, so their share of the lowest empty states can be too high.", "These states are calculated without spin–orbit coupling, which would split Rb 4p, Th 5f and Th 6d.", "The remaining notes are on the crystal's structure and ground state.", "The gap in r²SCAN+rVV10 is typically 20 to 30% too narrow, by our tests."], "structure": {"cell": {"a": 9.881, "b": 14.28, "c": 17.113}, "sites": [["Rb", "8f", 0.25, 0.25, 0.25], ["Rb", "8h", 0, 0.2038, 0], ["Pd", "8g", 0.3196, 0, 0], ["Pd", "16n", 0.1587, 0, 0.1551], ["Th", "8i", 0, 0, 0.3321], ["S", "16m", 0, 0.1129, 0.1961], ["S", "32p", 0.1976, 0.1137, 0.4014]], "relaxed_in": "r²SCAN+rVV10", "starting_structure": "a guess, made by putting other elements into another crystal's structure, and relaxing or resizing it with learned potentials"}, "values": {"filled_shells": {"Rb 4p": {"electrons_per_atom": 6.0, "centre_eV": -10.33, "lower_mark_eV": -10.5, "upper_mark_eV": -10.2}, "Pd 4d": {"electrons_per_atom": 8.9, "centre_eV": -2.52, "lower_mark_eV": -4.6, "upper_mark_eV": -0.6}, "Th 6d": {"electrons_per_atom": 2.4, "centre_eV": null, "lower_mark_eV": null, "upper_mark_eV": -0.9}, "Th 5f": {"electrons_per_atom": 0.6, "centre_eV": -1.5, "lower_mark_eV": -3.9, "upper_mark_eV": -0.2}, "S 3p": {"electrons_per_atom": 4.6, "centre_eV": -2.45, "lower_mark_eV": -4.6, "upper_mark_eV": -0.5}}, "shares_within_0.3_eV_of_the_valence_band_top_percent": {"S 3p": 56, "Pd 4d": 35, "Th 5f": 4, "Th 6d": 2, "the rest": 3}, "shares_within_0.3_eV_of_the_conduction_band_bottom_percent": {"S 3p": 48, "Pd 4d": 31, "Th 5f": 8, "Th 6d": 3, "the rest": 10}, "shares_of_the_highest_filled_state_percent": {"S 3p": 65, "Pd 4d": 25, "Th 5f": 6, "Th 6d": 3, "the rest": 2}, "shares_of_the_lowest_empty_state_percent": {"S 3p": 43, "Pd 4d": 32, "Th 5f": 7, "Th 6d": 3, "the rest": 15}}, "ground_state": {"method": "r²SCAN+rVV10", "program": "our DFT code", "energy_above_hull_meV_per_atom": 0, "magnetic_order": "none"}, "notes_on_the_results": {"notes": ["Part of Th 6d lies far down, among the s bands, which pull its lower mark down to −12.2 eV, and can pull its centre too, which comes out at −3.62 eV, so neither is given as a value.", "The highest energy at which Rb 4p holds most of the states is −10.09 eV, and the next band begins 4.55 eV above that."]}, "run_times": {"this_property": ["Our DFT code, r²SCAN+rVV10 single point with density of states (24 atoms, 4×4×4 k-mesh, 8×8×8 k-mesh for the density of states): 4.0 min on 16 vCPUs (Intel Xeon)."]}}